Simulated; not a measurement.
{"title": "Electromigration barriers: the Lu antisite with a vacancy in Al3Lu", "crystal": {"formula": "Al3Lu", "structure": "L12", "space group": "Pm-3m (221)", "r²SCAN conventional cell's edges in Å, and its angles": [4.16, 4.16, 4.16, 90.0, 90.0, 90.0]}, "method": "Plane-wave PAW DFT in our DFT code, in a periodic cell of 108 sites, at the perfect crystal's lattice at 0 K, with no spin–orbit coupling or zero-point energy. The learned potential PET-MAD proposed the starting structures, and gives none of the values. Structures and vibrations are r²SCAN's, without spin, with 0.25 eV of Gaussian smearing and k-points about 0.25 Å⁻¹ apart. Energies are single points on an interpolated mesh that is three times as fine, extrapolated from 0.15 eV of smearing to none, each with a search for lower electronic and magnetic states at 0.36 Å⁻¹. PBEsol and RPBE take those structures, scaled to their own volumes of the crystal. The smooth cutoff's middle is 360 eV in r²SCAN and 360 eV in the others. Each energy is corrected to zero pressure, by r²SCAN's stress and bulk modulus. The vibrations of form 2, form 6 and the saddle of hop 7 were run separately, in 21 minutes on an H100, and aren't among its listed runs.", "lab_check": "This method missed its lab check. The main method differed from the measured values of 12 energies of vacancies' formation and migration by 12% on average; 5 elements' activation energies of self-diffusion by 3% on average; 5 elements' diffusion coefficients at high temperatures by a factor of 6.9 on average (all too low); 7 tracers' activation energies in compounds by 27% on average (5 too high); and 4 tracers' diffusion coefficients in compounds by a factor of 110 on average (all too low). Those are in Al, Co, Cu, Mo, MoSi2, Ni2Si, Ni3Al, NiAl, TiAl and W, and we found no firm value for Ru, Rh or Ir. Only the compounds' tracers were outside our limits. Compounds were taken as exactly stoichiometric, though a slight excess of one element can move their energies by more than these misses.", "our_tests": "In r²SCAN, in five or six crystals of high symmetry, cells of over twice the size moved 24 single defects' formation energies by 2% on average (0.13 eV at most), and 10 vacancies' barriers by 2% (0.08 eV). One of those cells' 9 searches for an interstitial missed its lowest form, by 0.2 eV. Denser k-points moved such energies by under 1% on average, and prefactors by up to threefold. A second search, on another potential, repeated 20 of 20 defects' barriers, and VASP's single points differed on 13 by under 1% on average (0.04 eV at most). A search can still miss a lower form or route. ", "about": "As this defect travels it carries 2 Al atoms the other way and 1 Lu atom with it. A migration barrier is the highest saddle of the lowest route found on which the defect advances without end, over the lowest form that has the same atoms, which needn't lie on that route. How much it carries depends on its number too, so the activation energy adds its formation energy, with atoms taken from or given to the bulk. That is an effective energy at 300 °C, with the chemical potentials that the bulk's single defects set at the exact composition. Rates are from classical harmonic transition-state theory, with the forms in equilibrium with each other, and are poor for barriers under about 0.15 eV. All methods use r²SCAN's vibrations of all the free atoms, in which any mode under 1.0 THz counts as that, but for a saddle's unstable one. Diffusion is that of a walk on the listed hops. A hop with no prefactor of its own takes that of r²SCAN's limiting one, and a form with no vibrations of its own takes the entropy of r²SCAN's lowest. The walk's count of parallel paths can be threefold off. The temperatures stand for a working chip, an accelerated test and the hottest step in making its wiring, at zero pressure. The current's force isn't calculated here. Lengths are in Å, volumes in Å³, charges in e and moments in μB. Bader charges are rough, and are left out where the program found their basins unstable.", "search": {"about": "The potential tried hops of near atoms of either element into an empty site, and of two in a chain where one alone fell back. The defect had to stay within about 5 Å across, with at most three further misplaced atoms or empty sites. It sought no saddle over 7 eV. r²SCAN screened the likely hops by single points, and refined the lowest routes by climbing-image elastic bands.", "on the potential": {"forms": 16, "elastic bands": 25}, "in r²SCAN": {"single points": 20, "relaxations": 7, "elastic bands": 7}}, "effective formation energy of its lowest form, eV": {"r²SCAN": 3.3, "PBEsol": 3.22, "RPBE": 2.86, "spread": "0.44 eV, or 14% of their mean size"}, "binding energy of form 1 against its parts far apart (Al vacancy and Lu on Al's site), in eV, positive if bound": {"r²SCAN": 0.26, "PBEsol": 0.22, "RPBE": 0.18}, "supercell": [[12.4798, 0.0, 0.0], [0.0, 12.4798, 0.0], [0.0, 0.0, 12.4798]], "perfect crystal, in r²SCAN": {"Al": {"mean Bader charge": -0.38, "mean Bader volume": 18.9}, "Lu": {"mean Bader charge": 1.15, "mean Bader volume": 15.3}}, "forms, with energies over each method's lowest": [{"form": 1, "energy, eV": {"r²SCAN": 0.0, "PBEsol": 0.0, "RPBE": 0.0}, "in r²SCAN": {"parts": [{"part": "Al vacancy", "neighbours": {"Lu": "1 at 2.24, 2 at 2.91, 2 at 3.08", "Al": "1 at 2.81, 1 at 2.87, 1 at 2.92, 2 at 2.94, 2 at 3.18"}, "neighbours in the perfect cell": {"Al": "8 at 2.94", "Lu": "4 at 2.94"}, "neighbours' mean Bader charges": {"Lu": 1.11, "Al": -0.52}}, {"part": "Lu on Al's site", "neighbours": {"Al": "2 at 2.81, 1 at 2.95, 1 at 3.19, 1 at 3.38, 2 at 3.40", "Lu": "2 at 2.98, 2 at 3.28"}, "Bader charge": 1.06, "Bader volume": 18.4}], "the parts' distances from each other, from an antisite's lattice site": [2.94], "other atoms far off any site, with that distance": [["Lu", 0.76]], "structure": {"elements, in order": "Al79Lu28", "positions": [[2.1138, -0.3205, 2.0791], [-0.0106, 2.08, 6.2566], [2.0893, 2.08, 4.3498], [2.0835, -0.0041, 6.2683], [0.0701, 2.08, 10.5088], [2.0871, 2.08, 8.3091], [2.0782, 0.0009, 10.4003], [-0.0355, 6.2812, 2.0897], [2.097, 6.2871, -0.0469], [2.1138, 4.4804, 2.0791], [-0.0013, 6.2332, 6.2482], [2.0913, 6.2767, 4.1905], [2.0835, 4.1641, 6.2683], [-0.0239, 6.2774, 10.3648], [2.0817, 6.2359, 8.3335], [2.0781, 4.1591, 10.4004], [-0.0356, 10.3585, 2.0897], [2.097, 10.3527, -0.0469], [2.0946, 8.3199, 2.0849], [-0.0014, 10.4065, 6.2482], [2.0913, 10.363, 4.1906], [2.0883, 8.3199, 6.2493], [-0.024, 10.3623, 10.3648], [2.0817, 10.4038, 8.3334], [2.086, 8.3199, 10.3834], [4.0486, 2.08, 2.0842], [6.1942, 2.08, 0.0049], [6.2229, 0.0125, 2.0731], [4.1724, 2.08, 6.26], [6.233, 2.08, 4.1438], [6.2392, 0.0073, 6.236], [4.1308, 2.08, 10.4045], [6.2346, 2.08, 8.3402], [6.2316, 0.005, 10.4098], [4.1946, 6.2646, 2.0767], [6.2331, 6.227, 0.0007], [6.2229, 4.1475, 2.0731], [4.1662, 6.2338, 6.2448], [6.2447, 6.2295, 4.1564], [6.2391, 4.1527, 6.236], [4.1665, 6.2386, 10.4006], [6.2421, 6.2353, 8.3226], [6.2316, 4.1549, 10.4098], [4.1946, 10.3752, 2.0767], [6.2331, 10.4128, 0.0007], [6.2528, 8.3199, 2.0816], [4.1662, 10.406, 6.2448], [6.2447, 10.4102, 4.1564], [6.2468, 8.3199, 6.2398], [4.1666, 10.4011, 10.4005], [6.2421, 10.4045, 8.3227], [6.24, 8.3199, 10.3904], [8.3259, 2.08, 2.0732], [10.4901, 2.08, 0.0087], [10.455, 0.0449, 2.0581], [8.3374, 2.08, 6.2267], [10.46, 2.08, 4.089], [10.4119, 0.0107, 6.2313], [8.3211, 2.08, 10.3977], [10.3984, 2.08, 8.3428], [10.3861, 0.005, 10.3903], [8.3216, 6.2322, 2.0769], [10.366, 6.2637, -0.0061], [10.4549, 4.1152, 2.0581], [8.3248, 6.2328, 6.2317], [10.4019, 6.233, 4.1534], [10.4119, 4.1493, 6.2313], [8.3104, 6.2329, 10.3943], [10.3921, 6.237, 8.312], [10.3861, 4.155, 10.3903], [8.3216, 10.4075, 2.0768], [10.366, 10.376, -0.0062], [10.3823, 8.3199, 2.0817], [8.3249, 10.4069, 6.2317], [10.4019, 10.4068, 4.1534], [10.3912, 8.3199, 6.2361], [8.3104, 10.4068, 10.3943], [10.3921, 10.4027, 8.312], [10.3824, 8.3199, 10.3828], [-0.0263, -0.1679, -0.0662], [0.0318, -0.0251, 4.1737], [-0.0032, 0.009, 8.3405], [-0.0264, 4.3279, -0.0662], [0.0318, 4.185, 4.1737], [-0.0032, 4.1509, 8.3405], [-0.0109, 8.3199, -0.0109], [-0.0084, 8.3199, 4.1764], [-0.0059, 8.3199, 8.2997], [4.1192, 0.008, 0.0091], [4.1517, -0.0048, 4.1699], [4.1659, -0.0033, 8.327], [4.1193, 4.152, 0.0091], [4.1517, 4.1648, 4.1699], [4.1658, 4.1633, 8.327], [4.1807, 8.3199, -0.0129], [4.1801, 8.3199, 4.1747], [4.1678, 8.3199, 8.3144], [8.3176, 0.014, 0.0005], [8.3299, 0.0093, 4.1453], [8.3166, 0.0059, 8.3125], [8.3176, 4.1459, 0.0005], [8.3299, 4.1507, 4.1454], [8.3166, 4.1541, 8.3124], [8.3002, 8.3199, -0.0032], [8.3173, 8.3199, 4.1584], [8.313, 8.3199, 8.3107], [0.686, 2.0799, 1.7496]]}}}, {"form": 2, "energy, eV": {"r²SCAN": 0.19, "PBEsol": 0.17, "RPBE": 0.12}, "in r²SCAN": {"parts": ["Al vacancy", "Lu on Al's site"], "the parts' distances from each other, from an antisite's lattice site": [4.16], "its vibrations' entropy over form 1's, with thermal expansion, in k": 1.7, "its share of these defects at 300 °C": 0.06}}, {"form": 3, "energy, eV": {"r²SCAN": 0.2, "PBEsol": 0.2, "RPBE": 0.16}, "in r²SCAN": {"parts": ["Al vacancy", "Lu on Al's site"], "the parts' distances from each other, from an antisite's lattice site": [4.16]}}, {"form": 4, "energy, eV": {"r²SCAN": 0.23, "PBEsol": 0.21, "RPBE": 0.17}, "in r²SCAN": {"parts": ["Al vacancy", "Lu on Al's site"], "the parts' distances from each other, from an antisite's lattice site": [5.88]}}, {"form": 5, "energy, eV": {"r²SCAN": 0.29, "PBEsol": 0.25, "RPBE": 0.21}, "in r²SCAN": {"parts": ["Al vacancy", "Lu on Al's site"], "the parts' distances from each other, from an antisite's lattice site": [5.88]}}, {"form": 6, "energy, eV": {"r²SCAN": 0.31, "PBEsol": 0.27, "RPBE": 0.23}, "in r²SCAN": {"parts": ["Al vacancy", "Lu on Al's site"], "the parts' distances from each other, from an antisite's lattice site": [5.09], "its vibrations' entropy over form 1's, with thermal expansion, in k": 1.6, "its share of these defects at 300 °C": 0.02}}], "hops, with energies likewise": [{"hop": 1, "from form": 1, "to form": 1, "moves": ["Lu goes 1.5 Å along about ⟨10-1⟩"], "saddle, eV": {"r²SCAN": 0.07, "PBEsol": 0.09, "RPBE": 0.06}}, {"hop": 2, "from form": 1, "to form": 2, "moves": ["Al goes 2.73 Å along about ⟨101⟩, from Al's site to Al's site"], "saddle, eV": {"r²SCAN": 0.62, "PBEsol": 0.62, "RPBE": 0.49}}, {"hop": 3, "from form": 6, "to form": 1, "moves": ["Al goes 2.89 Å along about ⟨01-1⟩, from Al's site to Al's site"], "saddle, eV": {"r²SCAN": 0.88, "PBEsol": 0.88, "RPBE": 0.73}}, {"hop": 4, "from form": 6, "to form": 5, "moves": ["Al goes 2.89 Å along about ⟨110⟩, from Al's site to Al's site"], "saddle, eV": {"r²SCAN": 1.17, "PBEsol": 1.1, "RPBE": 0.93}}, {"hop": 5, "from form": 6, "to form": 6, "moves": ["Al goes 2.95 Å along about ⟨011⟩, from Al's site to Al's site"], "saddle, eV": {"r²SCAN": 1.25, "PBEsol": 1.18, "RPBE": 1.01}, "r²SCAN Vineyard prefactor from form 1, THz": 15.0}, {"hop": 6, "from form": 4, "to form": 6, "moves": ["Al goes 2.97 Å along about ⟨10-1⟩, from Al's site to Al's site"], "saddle, eV": {"r²SCAN": 1.21, "PBEsol": 1.17, "RPBE": 0.98}, "r²SCAN Vineyard prefactor from form 1, THz": 10.0}, {"hop": 7, "from form": 1, "to form": 3, "moves": ["Al goes 2.98 Å along about ⟨101⟩, from Al's site to Al's site"], "saddle, eV": {"r²SCAN": 1.3, "PBEsol": 1.17, "RPBE": 1.07}, "r²SCAN Vineyard prefactor from form 1, THz": 3.8}], "directions": {"in any direction": {"the hops in one period of r²SCAN's route, each in some orientation and sense": [6, 3, 1, 2, 2, 1, 3, 6, 6, 3, 3, 6], "limiting hop": {"r²SCAN": 6, "PBEsol": 6, "RPBE": 6}, "migration barrier, eV": {"r²SCAN": 1.21, "PBEsol": 1.17, "RPBE": 0.98, "spread": "0.23 eV, or 21% of their mean size"}, "activation energy, with its formation, eV": {"r²SCAN": 4.51, "PBEsol": 4.39, "RPBE": 3.84, "spread": "0.67 eV, or 16% of their mean size"}, "r²SCAN migration volume": 8.2, "rates": {"r²SCAN unstable mode, i THz": 3.3, "r²SCAN Vineyard prefactor from form 1, in the fixed cell, THz": 10.0, "prefactor with thermal expansion, as used, THz": 96.0, "log10 of the passages over one such saddle each way, per second, over the number of defects in the lowest form": {"100 °C": {"r²SCAN": -2.4, "PBEsol": -1.8, "RPBE": 0.7, "spread": 3.1}, "300 °C": {"r²SCAN": 3.3, "PBEsol": 3.7, "RPBE": 5.4, "spread": 2.1}, "400 °C": {"r²SCAN": 4.9, "PBEsol": 5.2, "RPBE": 6.6, "spread": 1.7}}}, "log10 of the defect's own diffusion coefficient at 300 °C, in cm²/s": {"r²SCAN": -12.2, "PBEsol": -11.7, "RPBE": -10.2}, "limiting saddle, in r²SCAN": {"moving atoms": [{"element": "Al", "off the straight line": 0.54, "neighbours": {"Al": "1 at 2.54, 1 at 2.56, 1 at 2.84, 1 at 2.86", "Lu": "1 at 2.85, 1 at 2.91"}, "Bader charge": -0.7, "Bader volume": 24.4}], "structure": {"elements, in order": "Al79Lu28", "positions": [[2.0748, 2.0872, -0.0282], [2.0751, -0.0291, 2.0598], [2.0817, 2.0719, 4.1753], [2.0952, -0.0061, 6.2502], [0.001, 2.0926, 10.3891], [2.0879, 2.0614, 8.3557], [2.0924, -0.0029, 10.3932], [-0.0046, 6.2448, 2.0938], [2.0893, 6.2525, -0.0426], [2.0784, 4.2084, 2.0556], [-0.027, 2.0713, 6.2326], [1.4293, 6.2711, 5.6188], [2.134, 3.8965, 6.285], [-0.008, 6.258, 10.3402], [2.1292, 6.2383, 8.3697], [2.0879, 4.1645, 10.3745], [-0.0069, 10.4042, 2.0623], [2.0867, 10.3837, 0.007], [2.0765, 8.3017, 2.0681], [-0.0525, 10.3836, 6.2514], [2.0869, 10.3916, 4.1083], [2.1131, 8.6267, 6.2675], [-0.0029, 10.3661, 10.3664], [2.0756, 10.4187, 8.3626], [2.0764, 8.3147, 10.3851], [4.1231, 2.0894, 2.0826], [6.2394, 2.0798, 0.0041], [6.2357, -0.0002, 2.0743], [4.2024, 2.0584, 6.2376], [6.2272, 2.0937, 4.1572], [6.2476, -0.0026, 6.2391], [4.1675, 2.0763, 10.405], [6.2476, 2.0767, 8.325], [6.2439, -0.003, 10.3999], [4.1246, 6.2359, 2.0732], [6.23, 6.2415, 0.0149], [6.2234, 4.1646, 2.0865], [4.2072, 6.2349, 6.2849], [6.2014, 6.2396, 4.1517], [6.228, 4.1632, 6.2348], [4.1745, 6.2443, 10.3975], [6.2392, 6.2435, 8.3281], [6.2439, 4.1571, 10.4007], [4.1557, 10.3848, 2.0814], [6.2371, 10.3952, 0.0011], [6.2189, 8.3176, 2.0884], [4.2092, 10.4175, 6.2342], [6.2257, 10.3845, 4.1606], [6.227, 8.3162, 6.2357], [4.1695, 10.398, 10.4044], [6.2469, 10.3977, 8.3203], [6.2407, 8.3207, 10.3986], [8.3618, 2.0868, 2.0757], [10.389, 2.0858, -0.0799], [10.3885, -0.0717, 2.0728], [8.32, 2.0852, 6.2389], [10.377, 2.0883, 4.2256], [10.3684, -0.0031, 6.25], [8.3192, 2.0803, 10.3905], [10.3904, 2.0902, 8.3158], [10.3816, -0.0057, 10.3761], [8.3183, 6.2461, 2.0762], [10.3791, 6.2593, 0.0003], [10.3818, 4.2455, 2.0753], [8.2752, 6.2413, 6.2364], [10.399, 6.2586, 4.1679], [10.3654, 4.1697, 6.2426], [8.334, 6.2446, 10.3879], [10.3902, 6.2414, 8.2825], [10.3927, 4.1698, 10.3618], [8.3086, 10.3887, 2.0751], [10.3828, 10.3781, -0.0127], [10.381, 8.315, 2.0733], [8.3227, 10.3917, 6.2365], [10.3699, 10.3824, 4.1556], [10.3879, 8.3033, 6.2251], [8.3188, 10.3951, 10.3934], [10.3998, 10.3858, 8.3152], [10.4059, 8.3165, 10.3772], [-0.0085, -0.0663, -0.084], [-0.0108, -0.0708, 4.2243], [-0.0073, 0.0058, 8.3172], [-0.0085, 4.2414, -0.0855], [0.006, 4.2256, 4.2413], [0.0158, 4.1822, 8.2698], [-0.0051, 8.3101, -0.008], [-0.0004, 8.3352, 4.1546], [0.0169, 8.2901, 8.2693], [4.1659, -0.0042, -0.0047], [4.1707, -0.0061, 4.1536], [4.1737, -0.0038, 8.3256], [4.1669, 4.1628, -0.0152], [4.1293, 4.1888, 4.1761], [4.1885, 4.1346, 8.3417], [4.1621, 8.3179, -0.009], [4.1171, 8.2872, 4.1783], [4.1755, 8.344, 8.3345], [8.3156, -0.0051, -0.0056], [8.3015, -0.0038, 4.1556], [8.3121, -0.004, 8.3175], [8.3081, 4.1664, -0.0112], [8.2952, 4.1755, 4.1589], [8.3018, 4.1642, 8.3177], [8.3053, 8.3203, -0.009], [8.2974, 8.3122, 4.1573], [8.3136, 8.3176, 8.3144], [-0.0572, 2.0948, 2.0842]]}}}}, "for reference, copper's vacancy, calculated alike": {"migration barrier, eV": {"r²SCAN": 0.81, "PBEsol": 0.82, "RPBE": 0.69}, "activation energy, with its formation, eV": {"r²SCAN": 1.96, "PBEsol": 2.07, "RPBE": 1.68}}, "run_times": ["r²SCAN relaxation of the crystal, and its stresses in each functional, in our DFT code (4 atoms): 30 s on 16 vCPUs (AMD EPYC).", "r²SCAN relaxation in our DFT code (108 atoms): 10 s on 16 vCPUs (AMD EPYC).", "r²SCAN single point, with a search for lower electronic states, in our DFT code (108 atoms): 158 s on 16 vCPUs (AMD EPYC).", "PBEsol single point, with a search for lower electronic states, in our DFT code, 14 runs (107 to 108 atoms): 10 to 18 s each on one H200.", "RPBE single point, with a search for lower electronic states, in our DFT code, 14 runs (107 to 108 atoms): 10 to 19 s each on one H200.", "r²SCAN vibrations in our DFT code, 5 runs (107 to 108 atoms): 9 to 526 s each on one H200.", "search for forms and paths on a learned potential (107 atoms): 497 s on 16 vCPUs (AMD EPYC).", "r²SCAN single points on proposed structures in our DFT code, 4 runs (107 atoms): 7 to 12 s each on one H200.", "r²SCAN relaxation in our DFT code, 7 runs (107 atoms): 7 to 10 s each on one H200.", "r²SCAN climbing-image elastic band in our DFT code, 7 runs (107 atoms): 15 to 25 s each on one H200.", "r²SCAN single point, with a search for lower electronic states, in our DFT code, 13 runs (107 atoms): 12 to 24 s each on one H200."]}